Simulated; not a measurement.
{"series": "Selective deposition: Hf(NMe₂)₄ [tetrakis(dimethylamido)hafnium] on a layer of each inhibitor on methylated amorphous SiO₂ (a model of SiOCH), with 2.8 Si–CH₃ and 1.4 OH per nm²", "what_changes": "the inhibitor", "about": "These values are gathered from the members' own records, and the series may have further members that aren't given here. A pair of members is compared in the methods that have both. The methods disagree on it if two put it in opposite orders, each by more than any stated margin, and it's otherwise too close to tell if one is within that margin. Signs are counted likewise. A percentage is null where the mean size is within the margin. Agreement between methods doesn't show that they're right.", "quantities": [{"quantity": "the whole precursor's adsorption energy on the full layer, in eV", "methods_and_checks": ["Plane-wave PAW DFT on slabs in the DFT code. Learned potentials proposed the structures, r²SCAN+rVV10 converged them, and any other method is a single point on those. Energies have no zero-point terms. Each member has the fastest of its searched reactions, by transition-state theory at 250 °C and 10 Pa, so the sort can change along the series. A product can fall back until its by-product leaves, or until a further step uses it up, which is assumed to take a second. An H atom that splits off an arriving molecule on a metal is assumed not to return. The layer is one packing in a small periodic cell, on an ideal slab, and a missing molecule repeats in every cell. A real layer has a range of gaps, and boundaries and dirt, and can spread aside to make room. A co-reactant can also change it, as by hydrolysing a silane's remaining ligands. So these numbers don't say whether a real film grows. No barrier in a layer has been checked against a measurement. Forty cases on layers were searched again, from another seed and with twice the effort. In r²SCAN+rVV10, 76 bound states moved by 0.06 eV on average (5% of the binding), and three were lower by 0.2 to 0.9 eV. 126 reactions' tops moved by 0.15 eV (13% of their mean distance from the gas's level): 12 were lower by 0.2 to 1.3 eV, and 14 higher by 0.2 to 1.0. So the fastest rate at 250 °C moved over a hundredfold on 17 of 75 faces. Both searches share their potentials and their rules for sites, and can miss the same path. These are calculated steps on ideal slabs, and no forecast of whether or where a film grows, even where the methods agree. A rule that we built on such steps called 22 of 50 published cases of selective deposition rightly (44%), where always saying “no selectivity” gets 25."], "members": [{"member": "AcOH [acetic acid]", "r²SCAN+rVV10": -0.8, "rev-vdW-DF2": -0.71, "optB88-vdW": -1.09, "HSE06-D3(BJ)": -0.93, "ωB97M-V": -0.9}, {"member": "BuPO₃H₂ [butylphosphonic acid]", "r²SCAN+rVV10": -0.78, "rev-vdW-DF2": -0.69, "optB88-vdW": -1.06, "HSE06-D3(BJ)": -0.88, "ωB97M-V": -0.88}, {"member": "SiMe₂(NMe₂)₂ [bis(dimethylamino)dimethylsilane]", "r²SCAN+rVV10": -0.82, "rev-vdW-DF2": -0.72, "optB88-vdW": -1.13, "HSE06-D3(BJ)": -0.94, "ωB97M-V": -0.93}, {"member": "SiMe₃(NMe₂) [(dimethylamino)trimethylsilane]", "r²SCAN+rVV10": -0.86, "rev-vdW-DF2": -0.77, "optB88-vdW": -1.16, "HSE06-D3(BJ)": -0.96, "ωB97M-V": -0.96}], "agreement": {"margin": 0.1, "all methods": {"on_each_member's_sign": {"agree": 4, "disagree": 0}, "on_each_pair's_order": {"agree": 0, "disagree": 0, "too_close_to_tell": 6}}, "rev-vdW-DF2 against r²SCAN+rVV10": {"on_each_member's_sign": {"agree": 4, "disagree": 0}, "on_each_pair's_order": {"agree": 0, "disagree": 0, "too_close_to_tell": 6}, "mean_difference": 0.0925, "mean_absolute_difference_as_percent_of_the_mean_size": 11.3, "mean_absolute_difference_in_changes_between_members_as_percent_of_their_mean_size": null}, "optB88-vdW against r²SCAN+rVV10": {"on_each_member's_sign": {"agree": 4, "disagree": 0}, "on_each_pair's_order": {"agree": 0, "disagree": 0, "too_close_to_tell": 6}, "mean_difference": -0.295, "mean_absolute_difference_as_percent_of_the_mean_size": 36.2, "mean_absolute_difference_in_changes_between_members_as_percent_of_their_mean_size": null}, "HSE06-D3(BJ) against r²SCAN+rVV10": {"on_each_member's_sign": {"agree": 4, "disagree": 0}, "on_each_pair's_order": {"agree": 0, "disagree": 0, "too_close_to_tell": 6}, "mean_difference": -0.112, "mean_absolute_difference_as_percent_of_the_mean_size": 13.8, "mean_absolute_difference_in_changes_between_members_as_percent_of_their_mean_size": null}, "ωB97M-V against r²SCAN+rVV10": {"on_each_member's_sign": {"agree": 4, "disagree": 0}, "on_each_pair's_order": {"agree": 0, "disagree": 0, "too_close_to_tell": 6}, "mean_difference": -0.103, "mean_absolute_difference_as_percent_of_the_mean_size": 12.6, "mean_absolute_difference_in_changes_between_members_as_percent_of_their_mean_size": null}}}, {"quantity": "the energy of the fastest reaction's top on the full layer, from the reactants, in eV", "methods_and_checks": ["Plane-wave PAW DFT on slabs in the DFT code. Learned potentials proposed the structures, r²SCAN+rVV10 converged them, and any other method is a single point on those. Energies have no zero-point terms. Each member has the fastest of its searched reactions, by transition-state theory at 250 °C and 10 Pa, so the sort can change along the series. A product can fall back until its by-product leaves, or until a further step uses it up, which is assumed to take a second. An H atom that splits off an arriving molecule on a metal is assumed not to return. The layer is one packing in a small periodic cell, on an ideal slab, and a missing molecule repeats in every cell. A real layer has a range of gaps, and boundaries and dirt, and can spread aside to make room. A co-reactant can also change it, as by hydrolysing a silane's remaining ligands. So these numbers don't say whether a real film grows. No barrier in a layer has been checked against a measurement. Forty cases on layers were searched again, from another seed and with twice the effort. In r²SCAN+rVV10, 76 bound states moved by 0.06 eV on average (5% of the binding), and three were lower by 0.2 to 0.9 eV. 126 reactions' tops moved by 0.15 eV (13% of their mean distance from the gas's level): 12 were lower by 0.2 to 1.3 eV, and 14 higher by 0.2 to 1.0. So the fastest rate at 250 °C moved over a hundredfold on 17 of 75 faces. Both searches share their potentials and their rules for sites, and can miss the same path. These are calculated steps on ideal slabs, and no forecast of whether or where a film grows, even where the methods agree. A rule that we built on such steps called 22 of 50 published cases of selective deposition rightly (44%), where always saying “no selectivity” gets 25."], "members": [{"member": "AcOH [acetic acid]", "note": "O–H* + Hf(NMe₂)₄ → O–Hf(NMe₂)₃* + HNMe₂. Its top is a constrained structure, and no saddle.", "r²SCAN+rVV10": -0.26, "rev-vdW-DF2": -0.21, "optB88-vdW": -0.59, "HSE06-D3(BJ)": -0.41, "ωB97M-V": -0.32}, {"member": "BuPO₃H₂ [butylphosphonic acid]", "note": "[C₄H₉O₃P]H* + Hf(NMe₂)₄ → [C₄H₉O₃P]Hf(NMe₂)₃* + HNMe₂, where the inhibitor's group is in square brackets. Its top is a constrained structure, and no saddle.", "r²SCAN+rVV10": -1.03, "rev-vdW-DF2": -0.91, "optB88-vdW": -1.27, "HSE06-D3(BJ)": -1.1, "ωB97M-V": -1.03}, {"member": "SiMe₂(NMe₂)₂ [bis(dimethylamino)dimethylsilane]", "note": "O–H* + Hf(NMe₂)₄ → O–Hf(NMe₂)₃* + HNMe₂. Its top is a constrained structure, and no saddle.", "r²SCAN+rVV10": -0.31, "rev-vdW-DF2": -0.25, "optB88-vdW": -0.61, "HSE06-D3(BJ)": -0.4, "ωB97M-V": -0.36}, {"member": "SiMe₃(NMe₂) [(dimethylamino)trimethylsilane]", "note": "O–H* + Hf(NMe₂)₄ → O–Hf(NMe₂)₃* + HNMe₂. Its top is a constrained structure, and no saddle.", "r²SCAN+rVV10": -0.28, "rev-vdW-DF2": -0.18, "optB88-vdW": -0.62, "HSE06-D3(BJ)": -0.38, "ωB97M-V": -0.39}], "agreement": {"margin": 0.1, "all methods": {"on_each_member's_sign": {"agree": 4, "disagree": 0}, "on_each_pair's_order": {"agree": 3, "disagree": 0, "too_close_to_tell": 3}}, "rev-vdW-DF2 against r²SCAN+rVV10": {"on_each_member's_sign": {"agree": 4, "disagree": 0}, "on_each_pair's_order": {"agree": 3, "disagree": 0, "too_close_to_tell": 3}, "mean_difference": 0.0825, "mean_absolute_difference_as_percent_of_the_mean_size": 17.6, "mean_absolute_difference_in_changes_between_members_as_percent_of_their_mean_size": 10.7}, "optB88-vdW against r²SCAN+rVV10": {"on_each_member's_sign": {"agree": 4, "disagree": 0}, "on_each_pair's_order": {"agree": 3, "disagree": 0, "too_close_to_tell": 3}, "mean_difference": -0.302, "mean_absolute_difference_as_percent_of_the_mean_size": 64.4, "mean_absolute_difference_in_changes_between_members_as_percent_of_their_mean_size": 14.1}, "HSE06-D3(BJ) against r²SCAN+rVV10": {"on_each_member's_sign": {"agree": 4, "disagree": 0}, "on_each_pair's_order": {"agree": 3, "disagree": 0, "too_close_to_tell": 3}, "mean_difference": -0.103, "mean_absolute_difference_as_percent_of_the_mean_size": 21.8, "mean_absolute_difference_in_changes_between_members_as_percent_of_their_mean_size": 10.7}, "ωB97M-V against r²SCAN+rVV10": {"on_each_member's_sign": {"agree": 4, "disagree": 0}, "on_each_pair's_order": {"agree": 3, "disagree": 0, "too_close_to_tell": 3}, "mean_difference": -0.055, "mean_absolute_difference_as_percent_of_the_mean_size": 11.7, "mean_absolute_difference_in_changes_between_members_as_percent_of_their_mean_size": 14.5}}}]}